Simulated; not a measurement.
{"formula": "BaIn2Te4", "space_group": "P4/nbm", "property": "infrared spectrum", "method": {"name": "r²SCAN+rVV10, from the harmonic vibrations at Γ and the Born charges, with the response to a field in r²SCAN", "program": "dft", "known_error": "In our tests of r²SCAN on 200 measured infrared and Raman lines of 41 crystals, half of the frequencies were within 1.6% and nine in ten within 7%, soft ones worst, but no intensity was compared with a measurement."}, "notes": ["By symmetry, the optical modes are 2A1g + B1g + 4B2g + 6Eg, seen in Raman spectra alone; 4A2u + 5Eu, seen in infrared spectra alone; and A1u + 2A2g + 2B1u + B2u, seen in neither.", "Only a few kinds of bond are examined in naming a mode's motion, so it may also stretch others.", "The lines are at their harmonic, transverse frequencies. Stability away from Γ wasn't calculated. Intensities are areas, averaged over directions and for a mole of the formula as it's written. A relative one has the largest as 100, and is null where symmetry forbids the line. Brackets give the direction of the field that is absorbed. Only the main shares of the kinetic energy are given.", "The values leave out spin–orbit coupling.", "The remaining notes are on the crystal's structure and ground state.", "The gap in r²SCAN+rVV10 is typically 20 to 30% too narrow, by our tests.", "With spin–orbit coupling a gap in r²SCAN+rVV10 is usually too narrow, so it needn't be nearer the real one than the gap without."], "values": {"infrared_active_lines": 9, "strongest_line_cm-1": 148, "its_intensity_km_per_mol": 431, "total_intensity_km_per_mol": 991, "highest_polar_longitudinal_frequency_cm-1": 195, "lines": [{"frequency_cm-1": 32, "symmetry": "A2g", "relative_intensity": null, "raman_active": false, "kinetic_energy": "Ba 58%, Te 42%"}, {"frequency_cm-1": 42, "symmetry": "Eg", "relative_intensity": null, "raman_active": true, "kinetic_energy": "Te 44%, In 41%, Ba 16%"}, {"frequency_cm-1": 46, "symmetry": "B2g", "relative_intensity": null, "raman_active": true, "kinetic_energy": "Te 62%, In 38%"}, {"frequency_cm-1": 52, "symmetry": "Eu (⊥ c)", "relative_intensity": 0, "raman_active": false, "kinetic_energy": "Te 52%, In 48%"}, {"frequency_cm-1": 52, "symmetry": "Eg", "relative_intensity": null, "raman_active": true, "kinetic_energy": "Te 52%, In 48%"}, {"frequency_cm-1": 60, "symmetry": "Eu (⊥ c)", "relative_intensity": 0, "raman_active": false, "kinetic_energy": "Te 49%, Ba 31%, In 20%"}, {"frequency_cm-1": 60, "symmetry": "B2u", "relative_intensity": null, "raman_active": false, "kinetic_energy": "Te 100%"}, {"frequency_cm-1": 64, "symmetry": "A2u (∥ c)", "relative_intensity": 4, "raman_active": false, "kinetic_energy": "Ba 70%, Te 17%"}, {"frequency_cm-1": 75, "symmetry": "B1g", "relative_intensity": null, "raman_active": true, "kinetic_energy": "Te 100%"}, {"frequency_cm-1": 78, "symmetry": "Eg", "relative_intensity": null, "raman_active": true, "kinetic_energy": "Te 95%"}, {"frequency_cm-1": 82, "symmetry": "A2g", "relative_intensity": null, "raman_active": false, "kinetic_energy": "Te 58%, Ba 42%"}, {"frequency_cm-1": 83, "symmetry": "A1u", "relative_intensity": null, "raman_active": false, "kinetic_energy": "Te 100%"}, {"frequency_cm-1": 86, "symmetry": "Eg", "relative_intensity": null, "raman_active": true, "kinetic_energy": "Ba 76%"}, {"frequency_cm-1": 90, "symmetry": "B2g", "relative_intensity": null, "raman_active": true, "kinetic_energy": "Te 61%, In 39%"}, {"frequency_cm-1": 94, "symmetry": "A2u (∥ c)", "relative_intensity": 0, "raman_active": false, "kinetic_energy": "Te 62%, In 24%"}, {"frequency_cm-1": 98, "symmetry": "Eu (⊥ c)", "relative_intensity": 53, "raman_active": false, "kinetic_energy": "Ba 53%, Te 46%"}, {"frequency_cm-1": 111, "symmetry": "B1u", "relative_intensity": null, "raman_active": false, "kinetic_energy": "Te 100%"}, {"frequency_cm-1": 117, "symmetry": "A1g", "relative_intensity": null, "raman_active": true, "kinetic_energy": "Te 100%"}, {"frequency_cm-1": 133, "symmetry": "A1g", "relative_intensity": null, "raman_active": true, "kinetic_energy": "Te 100%", "motion": "stretches In–Te"}, {"frequency_cm-1": 135, "symmetry": "B1u", "relative_intensity": null, "raman_active": false, "kinetic_energy": "Te 100%", "motion": "stretches In–Te"}, {"frequency_cm-1": 141, "symmetry": "Eu (⊥ c)", "relative_intensity": 4, "raman_active": false, "kinetic_energy": "In 52%, Te 48%", "motion": "stretches In–Te"}, {"frequency_cm-1": 144, "symmetry": "Eg", "relative_intensity": null, "raman_active": true, "kinetic_energy": "Te 53%, In 45%", "motion": "stretches In–Te"}, {"frequency_cm-1": 148, "symmetry": "A2u (∥ c)", "relative_intensity": 100, "raman_active": false, "kinetic_energy": "In 64%, Te 35%", "motion": "stretches In–Te"}, {"frequency_cm-1": 150, "symmetry": "B2g", "relative_intensity": null, "raman_active": true, "kinetic_energy": "In 61%, Te 39%", "motion": "stretches In–Te"}, {"frequency_cm-1": 167, "symmetry": "Eu (⊥ c)", "relative_intensity": 68, "raman_active": false, "kinetic_energy": "In 53%, Te 47%", "motion": "stretches In–Te"}, {"frequency_cm-1": 180, "symmetry": "Eg", "relative_intensity": null, "raman_active": true, "kinetic_energy": "In 56%, Te 43%", "motion": "stretches In–Te"}, {"frequency_cm-1": 194, "symmetry": "B2g", "relative_intensity": null, "raman_active": true, "kinetic_energy": "In 62%, Te 38%", "motion": "stretches In–Te"}, {"frequency_cm-1": 195, "symmetry": "A2u (∥ c)", "relative_intensity": 0, "raman_active": false, "kinetic_energy": "In 71%, Te 28%", "motion": "stretches In–Te"}]}, "structure": {"origin_choice": 2, "cell": {"a": 8.568, "c": 7.141}, "sites": [["Ba", "2a", 0.25, 0.25, 0], ["In", "2c", 0.75, 0.25, 0], ["In", "2d", 0.75, 0.25, 0.5], ["Te", "8m", 0.0703, 0.9297, 0.25]], "relaxed_in": "r²SCAN+rVV10", "starting_structure": "a guess, made by putting other elements into another crystal's structure, and relaxing or resizing it with learned potentials"}, "ground_state": {"method": "r²SCAN+rVV10", "program": "dft", "energy_above_hull_meV_per_atom": 0, "magnetic_order": "none"}, "notes_on_the_results": {"notes": ["The Born charges, as means over directions and each element's atoms, are 2.64 for Ba, 2.81 for In and −2.06 for Te. A line's dipole needn't follow from the mean Born charges, since their principal values run from 1.90 to 3.01 for Ba, from 2.28 to 4.41 for In and from −2.60 to −1.68 for Te."]}, "run_times": {"this_property": ["r²SCAN+rVV10 finite-difference Γ-point phonons with their ground state (14 atoms, 54 k-points): 2.0 min on 16 vCPUs (Intel Xeon).", "r²SCAN DFPT permittivity and Born charges with their ground state (14 atoms, 54 k-points, further k-points of its own for the field's response): 55 s on 16 vCPUs (AMD EPYC).", "Together these used 46 vCPU-minutes."]}}